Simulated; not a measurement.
{"subject": "Diffusion of Mg along the Σ3 (111)[1-10] symmetric tilt boundary of Mo (bcc)", "series": ["Solutes and the host's own atoms diffusing along the Σ3 (111)[1-10] symmetric tilt boundary of Mo (bcc), in which the moving element changes", "Diffusion of Mg along grain boundaries of Mo (bcc), in which the boundary changes", "Diffusion of Mg along the Σ3 (111)[1-10] symmetric tilt boundary of metals, in which the host changes"], "method": "Plane-wave PAW r²SCAN, at a cutoff of 450 eV, with no spin–orbit coupling, zero-point energy, tunnelling or entropy. The periodic cell has 120 sites and one defect, 8.9 Å from its images. Its size is fixed, as are the atoms at its second boundary, 13.9 Å away. The perfect crystal's cell has 128 sites, and meshes that are about as dense. A learned potential proposed the defect's forms and the hops between them, some of several atoms at once, within about 4.5 Å of the boundary. An optimiser of ours then relaxed on r²SCAN's forces the forms that might be lowest, and the forms and saddles of the lowest routes, aiming at 0.03 eV/Å, on 6 k-points and with a Gaussian smearing of 0.25 eV. Those runs had no spin. Hops in which atoms pass from site to site in a ring round the cell were left out. Each relaxed hop was traced from end to end, in steps that move no atom by more than about 1 Å, so a short one may have no points but its ends and its top. No frequencies were calculated. Each energy is a single point on 30 k-points, with a search for lower electronic states, extrapolated from a smearing of 0.15 eV. There the program solves a few k-points and interpolates to the rest, and the search's trials take a coarser mesh. The other methods are such single points on r²SCAN's deciding structures, on 30 k-points, scaled to their own volume of Mo: PBEsol (300 eV, lengths × 0.9932) and RPBE (300 eV, lengths × 1.008). Lengths, charges and moments are r²SCAN's. A route is a chain of hops that carries Mg on without end, at least partly along the named direction, and its migration barrier is its highest point over that defect's lowest form. A guest and its vacancy or extra atom travel together, within about half the cell's width, so routes on which they part are left out. Each activation energy counts from the lowest state in its own cell, so where the boundary binds the mover it can have a higher one than the crystal and still carry more. An activation energy adds the cost of forming that defect from the lowest state of Mg in the same cell, with the host's atoms taken from or given to the perfect crystal.", "known_errors": "In random cases without a gap, a second search, twice as hard and on another potential, changed the easiest direction's value by 0.03 eV on average (2% of the mean value), and by over 0.1 eV in 4 of 32, and the other direction's by 0.02 eV on average (1% of the mean value), and by over 0.1 eV in 3 of 32. In tests, mostly of metals' grain boundaries, a new search in a cell of about twice the area changed the easiest direction's value by 0.15 eV on average (8% of the mean value), and by over 0.1 eV in 7 of 12, and the other direction's by 0.13 eV on average (6% of the mean value), and by over 0.1 eV in 3 of 11. One ordered boundary or interface at 0 K isn't a real one, which is more disordered and has many routes.", "lab_check": "This sort missed its lab check, of activation energies in metals. Differences between guests in one metal were off by 0.41 eV, or 148% of their measured size. Differences between metals' self-diffusion were off by 0.50 eV, or 54% of their measured size. Most guests' measurements are of the triple product, which includes segregation, and were compared with the route's top over the guest in the perfect crystal. The median of three of our higher-energy boundaries stood for a polycrystal. Each was taken in its easiest direction, though a real polycrystal needs the harder ones too.", "clean_boundary": {"method": "r²SCAN", "crystal": "bcc", "sigma": 3, "disorientation_deg": 60.0, "energy_J_m2": 2.026, "excess_volume_A": 0.26, "work_of_separation_J_m2": 4.41, "roomiest_hole_radius_A": 2.1, "roomiest_hole_radius_in_the_bulk_A": 1.76, "repeat_in_coincidence_cells": 1, "found_by": "A search of 2,861 trials on interatomic potentials, ranked by the learned PET-MAD, varied the grains' slide, the boundary's number of atoms and its repeat, at the crystal's composition. r²SCAN relaxed the lowest candidates, and this is the lowest of those that ended soundly, or the simplest that ties with it. Another form lies within 3% of its energy."}, "in_the_perfect_crystal": [{"defect": "Mg on a site", "searched": {"PET-MAD": {"starts": 5, "forms": 1}, "r²SCAN": {"forms": 1}}, "forms": [{"form": "A", "Mg": {"neighbours_A": {"Mo": [2.78, 2.78, 2.78, 2.78, 2.78, 2.78, 2.78, 2.78, 3.12, 3.12, 3.12, 3.12, 3.12, 3.12]}, "next_atom_beyond_those_A": 4.46, "Voronoi_volume_A3": 16.1, "from_the_nearest_Mo_site_A": 0.0, "Bader_charge_e": 1.56}, "over_the_lowest_form_eV": {"r²SCAN": 0.0}}], "lowest_form_over_the_lowest_state_of_Mg_here_eV": {"r²SCAN": 0.0, "PBEsol": 0.0, "RPBE": 0.0}}, {"defect": "Mg in place of Mo, with one Mo vacancy", "searched": {"PET-MAD": {"starts": 25, "forms": 6, "paths": 12}, "r²SCAN": {"forms": 2, "paths": 2}}, "forms": [{"form": "A", "Mg": {"neighbours_A": {"Mo": [2.75, 2.75, 2.75, 2.82, 2.82, 2.82, 2.93, 3.03, 3.03, 3.03, 3.22, 3.22, 3.22]}, "next_atom_beyond_those_A": 4.27, "Voronoi_volume_A3": 18.2, "from_the_nearest_Mo_site_A": 0.19, "Bader_charge_e": 1.55}, "emptiest_Mo_site_before_it_was_emptied": {"neighbours_A": {"Mo": [2.73, 2.73, 2.73, 2.73, 2.73, 2.73, 2.73, 2.73, 3.15, 3.15, 3.15, 3.15, 3.15, 3.15]}, "next_atom_beyond_those_A": 4.46, "Voronoi_volume_A3": 15.6}, "nearest_atom_to_that_site_now_A": 2.54, "Mg_to_that_A": 2.54, "over_the_lowest_form_eV": {"r²SCAN": 0.0}}, {"form": "B", "Mg": {"neighbours_A": {"Mo": [2.78, 2.78, 2.78, 2.78, 2.78, 2.78, 2.78, 2.78, 3.11, 3.11, 3.11, 3.12, 3.13, 3.13]}, "next_atom_beyond_those_A": 4.45, "Voronoi_volume_A3": 16.2, "from_the_nearest_Mo_site_A": 0.01, "Bader_charge_e": 1.56}, "emptiest_Mo_site_before_it_was_emptied": {"neighbours_A": {"Mo": [2.73, 2.73, 2.73, 2.73, 2.73, 2.73, 2.73, 2.73, 3.15, 3.15, 3.15, 3.15, 3.15, 3.15]}, "next_atom_beyond_those_A": 4.46, "Voronoi_volume_A3": 15.6}, "nearest_atom_to_that_site_now_A": 2.68, "Mg_to_that_A": 4.45, "over_the_lowest_form_eV": {"r²SCAN": 0.2}}], "lowest_form_over_the_lowest_state_of_Mg_here_eV": {"r²SCAN": 2.92, "PBEsol": 2.84, "RPBE": 2.62}, "main_hops": [{"hop": 1, "between_forms": ["A", "A"], "atoms_that_move_A": [["Mg", 2.35]], "Mg_at_the_top": {"neighbours_A": {"Mo": [2.71, 2.71, 2.71, 2.71, 2.71, 2.71]}, "next_atom_beyond_those_A": 3.38, "Voronoi_volume_A3": 19.9, "Bader_charge_e": 1.54}, "top_over_its_two_ends_eV": {"r²SCAN": [0.64, 0.64]}, "top_over_the_lowest_form_eV": {"r²SCAN": 0.64}}, {"hop": 2, "between_forms": ["A", "B"], "atoms_that_move_A": [["Mo", 2.66]], "Mo_at_the_top": {"neighbours_A": {"Mo": [2.65, 2.66, 2.66, 2.69, 2.69, 2.7]}, "next_atom_beyond_those_A": 3.14, "Voronoi_volume_A3": 19.2, "Bader_charge_e": 0.04}, "top_over_its_two_ends_eV": {"r²SCAN": [1.4, 1.2]}, "top_over_the_lowest_form_eV": {"r²SCAN": 1.4}}], "lowest_route_in_any_direction": {"hops_in_a_repeat": 7, "repeat_A": 2.74, "highest_hop": 2, "migration_barrier_eV": {"r²SCAN": 1.4, "PBEsol": 1.31, "RPBE": 1.24}}}, {"defect": "Mg as an interstitial, or on a site beside an interstitial Mo atom", "not_calculated": "The learned potential put this defect's forms, and any routes that it found, over 1 eV above another's."}], "at_the_boundary": [{"defect": "Mg on a site", "searched": {"PET-MAD": {"starts": 25, "forms": 9}, "r²SCAN": {"forms": 3}}, "forms": [{"form": "A", "Mg": {"height_A": 0.01, "neighbours_A": {"Mo": [2.84, 2.84, 2.87, 2.87, 2.89, 2.91, 2.98, 2.99, 3.11, 3.12, 3.2, 3.22, 3.28, 3.29]}, "next_atom_beyond_those_A": 4.45, "Voronoi_volume_A3": 18.8, "from_the_nearest_Mo_site_A": 0.01, "Bader_charge_e": 1.55}, "over_the_lowest_form_eV": {"r²SCAN": 0.0}}], "lowest_form_over_the_lowest_state_of_Mg_here_eV": {"r²SCAN": 0.0, "PBEsol": 0.0, "RPBE": 0.0}}, {"defect": "Mg in place of Mo, with one Mo vacancy", "searched": {"PET-MAD": {"starts": 261, "forms": 248, "paths": 313}, "r²SCAN": {"forms": 39, "paths": 20, "further_tops_looked_at": 19}}, "forms": [{"form": "A", "Mg": {"height_A": 0.0, "neighbours_A": {"Mo": [2.81, 2.83, 2.84, 2.86, 2.86, 2.9, 2.93, 2.95, 3.1, 3.13, 3.17, 3.23, 3.25, 3.3]}, "next_atom_beyond_those_A": 4.45, "Voronoi_volume_A3": 18.2, "from_the_nearest_Mo_site_A": 0.01, "Bader_charge_e": 1.55}, "emptiest_Mo_site_before_it_was_emptied": {"height_A": 1.22, "neighbours_A": {"Mo": [2.44, 2.57, 2.66, 2.67, 2.67, 2.74, 2.83, 2.96, 3.05, 3.05, 3.05]}, "next_atom_beyond_those_A": 3.89, "Voronoi_volume_A3": 15.4}, "nearest_atom_to_that_site_now_A": 1.91, "Mg_to_that_A": 5.15, "over_the_lowest_form_eV": {"r²SCAN": 0.0}}, {"form": "B", "Mg": {"height_A": 1.34, "neighbours_A": {"Mo": [2.81, 2.81, 2.83, 2.84, 2.86, 2.93, 3.12, 3.17, 3.22, 3.25, 3.25, 3.26]}, "next_atom_beyond_those_A": 3.61, "Voronoi_volume_A3": 19.5, "from_the_nearest_Mo_site_A": 0.61, "Bader_charge_e": 1.55}, "emptiest_Mo_site_before_it_was_emptied": {"height_A": 1.22, "neighbours_A": {"Mo": [2.44, 2.57, 2.66, 2.67, 2.67, 2.74, 2.83, 2.96, 3.05, 3.05, 3.05]}, "next_atom_beyond_those_A": 3.89, "Voronoi_volume_A3": 15.4}, "nearest_atom_to_that_site_now_A": 2.19, "Mg_to_that_A": 2.45, "host_atoms_well_off_their_sites": 3, "over_the_lowest_form_eV": {"r²SCAN": 0.06}}, {"form": "C", "Mg": {"height_A": 1.4, "neighbours_A": {"Mo": [2.81, 2.82, 2.83, 2.84, 2.85, 2.93, 3.11, 3.17, 3.23, 3.25, 3.26, 3.26]}, "next_atom_beyond_those_A": 3.6, "Voronoi_volume_A3": 19.5, "from_the_nearest_Mo_site_A": 0.62, "Bader_charge_e": 1.56}, "emptiest_Mo_site_before_it_was_emptied": {"height_A": 1.21, "neighbours_A": {"Mo": [2.44, 2.57, 2.66, 2.67, 2.67, 2.73, 2.87, 2.95, 3.05, 3.05, 3.05]}, "next_atom_beyond_those_A": 3.91, "Voronoi_volume_A3": 15.4}, "nearest_atom_to_that_site_now_A": 1.98, "Mg_to_that_A": 2.22, "over_the_lowest_form_eV": {"r²SCAN": 0.24}}, {"form": "D", "Mg": {"height_A": 1.36, "neighbours_A": {"Mo": [2.49, 2.51, 2.73, 2.74, 2.74, 2.78, 2.89, 2.92, 2.93, 2.97, 3.04]}, "next_atom_beyond_those_A": 3.95, "Voronoi_volume_A3": 15.6, "from_the_nearest_Mo_site_A": 0.15, "Bader_charge_e": 1.51}, "emptiest_Mo_site_before_it_was_emptied": {"height_A": 1.21, "neighbours_A": {"Mo": [2.44, 2.57, 2.66, 2.67, 2.67, 2.73, 2.87, 2.95, 3.05, 3.05, 3.05]}, "next_atom_beyond_those_A": 3.91, "Voronoi_volume_A3": 15.4}, "nearest_atom_to_that_site_now_A": 2.03, "Mg_to_that_A": 4.43, "host_atoms_well_off_their_sites": 1, "over_the_lowest_form_eV": {"r²SCAN": 0.95}}], "lowest_form_over_the_lowest_state_of_Mg_here_eV": {"r²SCAN": 0.98, "PBEsol": 0.97, "RPBE": 0.93}, "main_hops": [{"hop": 1, "between_forms": ["one that isn't listed", "D"], "atoms_that_move_A": [["Mo", 1.35], ["Mo", 0.99], ["Mo", 0.84]], "Mo_at_the_top": {"height_A": 1.38, "neighbours_A": {"Mo": [2.65, 2.67, 2.69, 2.7, 2.73, 2.77, 2.77, 3.04, 3.1, 3.14, 3.3, 3.37]}, "next_atom_beyond_those_A": 4.04, "Voronoi_volume_A3": 16.9, "Bader_charge_e": 0.04}, "top_over_the_lowest_form_eV": {"r²SCAN": 1.18}}, {"hop": 2, "between_forms": ["one that isn't listed", "one that isn't listed"], "atoms_that_move_A": [["Mo", 2.47], ["Mg", 2.23]], "Mg_at_the_top": {"height_A": 1.41, "neighbours_A": {"Mo": [2.65, 2.65, 2.66, 2.75, 2.76, 2.77, 2.79]}, "next_atom_beyond_those_A": 3.08, "Voronoi_volume_A3": 17.2, "Bader_charge_e": 1.52}, "top_over_the_lowest_form_eV": {"r²SCAN": 1.18}}, {"hop": 3, "between_forms": ["one that isn't listed", "one that isn't listed"], "atoms_that_move_A": [["Mo", 1.46], ["Mo", 1.1], ["Mo", 1.05]], "Mo_at_the_top": {"height_A": 1.35, "neighbours_A": {"Mo": [2.63, 2.66, 2.72, 2.72, 2.73, 2.77, 2.78, 3.05, 3.09, 3.15, 3.29, 3.38]}, "next_atom_beyond_those_A": 4.02, "Voronoi_volume_A3": 17.0, "Bader_charge_e": 0.04}, "top_over_the_lowest_form_eV": {"r²SCAN": 1.2}}, {"hop": 4, "between_forms": ["C", "D"], "atoms_that_move_A": [["Mo", 2.46], ["Mg", 2.23]], "Mg_at_the_top": {"height_A": 1.33, "neighbours_A": {"Mo": [2.65, 2.66, 2.66, 2.75, 2.76, 2.76, 2.79, 3.04, 3.13, 3.14]}, "next_atom_beyond_those_A": 3.36, "Voronoi_volume_A3": 17.1, "Bader_charge_e": 1.52}, "top_over_its_two_ends_eV": {"r²SCAN": [1.0, 0.29]}, "top_over_the_lowest_form_eV": {"r²SCAN": 1.24}}], "lowest_route_along_[1-10]": {"hops_in_a_repeat": 9, "repeat_A": {"[1-10]": 2.23, "[11-2]": 3.86}, "highest_hop": 4, "migration_barrier_eV": {"r²SCAN": 1.24, "PBEsol": 1.1, "RPBE": 1.1}}, "lowest_route_along_[11-2]": {"hops_in_a_repeat": 9, "repeat_A": {"[1-10]": 2.23, "[11-2]": 3.86}, "highest_hop": 4, "migration_barrier_eV": {"r²SCAN": 1.24, "PBEsol": 1.1, "RPBE": 1.1}}}, {"defect": "Mg as an interstitial, or on a site beside an interstitial Mo atom", "searched": {"PET-MAD": {"starts": 208, "forms": 84, "paths": 1020}, "r²SCAN": {"forms": 13, "paths": 6, "further_tops_looked_at": 24}}, "forms": [{"form": "A", "Mg": {"height_A": 2.71, "neighbours_A": {"Mo": [2.7, 2.76, 2.76, 2.93, 2.93, 2.96, 2.96, 3.05, 3.07, 3.1, 3.1, 3.23, 3.24]}, "next_atom_beyond_those_A": 3.59, "Voronoi_volume_A3": 18.3, "from_the_nearest_Mo_site_A": 0.27, "Bader_charge_e": 1.55}, "Mo_atom_farthest_off_a_site": {"height_A": 0.35, "neighbours_A": {"Mo": [2.32, 2.5, 2.64, 2.68, 2.69, 2.78, 2.79, 2.89, 2.99, 3.0, 3.03]}, "next_atom_beyond_those_A": 3.4, "Voronoi_volume_A3": 14.6, "from_the_nearest_Mo_site_A": 1.58}, "Mg_to_that_A": 3.67, "host_atoms_well_off_their_sites": 4, "over_the_lowest_form_eV": {"r²SCAN": 0.0}}, {"form": "B", "Mg": {"height_A": 2.75, "neighbours_A": {"Mo": [2.7, 2.73, 2.78, 2.91, 2.94, 2.97, 2.98, 3.03, 3.08, 3.13, 3.15, 3.19, 3.2]}, "next_atom_beyond_those_A": 3.52, "Voronoi_volume_A3": 18.3, "from_the_nearest_Mo_site_A": 0.15, "Bader_charge_e": 1.55}, "Mo_atom_farthest_off_a_site": {"height_A": 0.36, "neighbours_A": {"Mo": [2.31, 2.5, 2.65, 2.66, 2.7, 2.74, 2.85, 2.88, 3.0, 3.01, 3.02]}, "next_atom_beyond_those_A": 3.43, "Voronoi_volume_A3": 14.6, "from_the_nearest_Mo_site_A": 1.58}, "Mg_to_that_A": 3.76, "host_atoms_well_off_their_sites": 4, "over_the_lowest_form_eV": {"r²SCAN": 0.01}}, {"form": "C", "Mg": {"height_A": 2.66, "neighbours_A": {"Mo": [2.69, 2.73, 2.78, 2.92, 2.95, 2.97, 2.98, 3.03, 3.08, 3.13, 3.15, 3.19, 3.19]}, "next_atom_beyond_those_A": 3.53, "Voronoi_volume_A3": 18.3, "from_the_nearest_Mo_site_A": 0.39, "Bader_charge_e": 1.55}, "Mo_atom_farthest_off_a_site": {"height_A": 0.39, "neighbours_A": {"Mo": [2.33, 2.53, 2.67, 2.68, 2.7, 2.79, 2.8, 2.82, 3.03, 3.03, 3.04]}, "next_atom_beyond_those_A": 3.48, "Voronoi_volume_A3": 14.8, "from_the_nearest_Mo_site_A": 1.53}, "Mg_to_that_A": 3.53, "host_atoms_well_off_their_sites": 5, "over_the_lowest_form_eV": {"r²SCAN": 0.01}}, {"form": "D", "Mg": {"height_A": 2.7, "neighbours_A": {"Mo": [2.36, 2.36, 2.67, 2.67, 2.67, 2.82, 2.83, 2.85, 2.87, 2.92, 2.92]}, "next_atom_beyond_those_A": 3.84, "Voronoi_volume_A3": 14.1, "from_the_nearest_Mo_site_A": 0.8, "Bader_charge_e": 1.5}, "Mo_atom_farthest_off_a_site": {"height_A": 0.34, "neighbours_A": {"Mg": [2.36], "Mo": [2.46, 2.65, 2.66, 2.67, 2.79, 2.81, 2.83, 3.0, 3.01, 3.02]}, "next_atom_beyond_those_A": 3.46, "Voronoi_volume_A3": 14.6, "from_the_nearest_Mo_site_A": 1.58}, "Mg_to_that_A": 2.36, "host_atoms_well_off_their_sites": 4, "over_the_lowest_form_eV": {"r²SCAN": 0.4}}], "lowest_form_over_the_lowest_state_of_Mg_here_eV": {"r²SCAN": 1.03, "PBEsol": 1.03, "RPBE": 0.98}, "main_hops": [{"hop": 1, "between_forms": ["D", "C"], "atoms_that_move_A": [["Mg", 2.46], ["Mo", 2.43]], "Mg_at_the_top": {"height_A": 2.63, "neighbours_A": {"Mo": [2.53, 2.58, 2.59, 2.6, 2.61, 2.7, 2.81, 2.99, 3.18]}, "next_atom_beyond_those_A": 3.34, "Voronoi_volume_A3": 16.6, "Bader_charge_e": 1.5}, "top_over_its_two_ends_eV": {"r²SCAN": [1.31, 1.7]}, "top_over_the_lowest_form_eV": {"r²SCAN": 1.71}}, {"hop": 2, "between_forms": ["A", "D"], "atoms_that_move_A": [["Mg", 2.47], ["Mo", 2.45]], "Mg_at_the_top": {"height_A": 2.75, "neighbours_A": {"Mo": [2.52, 2.56, 2.6, 2.61, 2.62, 2.75, 2.76, 3.0, 3.17]}, "next_atom_beyond_those_A": 3.36, "Voronoi_volume_A3": 16.6, "Bader_charge_e": 1.5}, "top_over_its_two_ends_eV": {"r²SCAN": [1.72, 1.32]}, "top_over_the_lowest_form_eV": {"r²SCAN": 1.72}}, {"hop": 3, "between_forms": ["A", "D"], "atoms_that_move_A": [["Mg", 2.47], ["Mo", 2.46]], "Mg_at_the_top": {"height_A": 2.65, "neighbours_A": {"Mo": [2.53, 2.55, 2.59, 2.61, 2.61, 2.75, 2.75, 3.02, 3.16]}, "next_atom_beyond_those_A": 3.34, "Voronoi_volume_A3": 16.6, "Bader_charge_e": 1.5}, "top_over_its_two_ends_eV": {"r²SCAN": [1.73, 1.33]}, "top_over_the_lowest_form_eV": {"r²SCAN": 1.73}}, {"hop": 4, "between_forms": ["D", "C"], "atoms_that_move_A": [["Mg", 2.49], ["Mo", 2.43]], "Mg_at_the_top": {"height_A": 2.67, "neighbours_A": {"Mo": [2.53, 2.55, 2.59, 2.61, 2.61, 2.71, 2.8, 3.05, 3.12]}, "next_atom_beyond_those_A": 3.33, "Voronoi_volume_A3": 16.6, "Bader_charge_e": 1.5}, "top_over_its_two_ends_eV": {"r²SCAN": [1.33, 1.72]}, "top_over_the_lowest_form_eV": {"r²SCAN": 1.73}}], "lowest_route_along_[1-10]": {"hops_in_a_repeat": 2, "repeat_A": {"[1-10]": 4.46, "[11-2]": 0.0}, "highest_hop": 4, "migration_barrier_eV": {"r²SCAN": 1.73, "PBEsol": 1.72, "RPBE": 1.64}}, "lowest_route_along_[11-2]": {"hops_in_a_repeat": 2, "repeat_A": {"[1-10]": 2.23, "[11-2]": 3.86}, "highest_hop": 3, "migration_barrier_eV": {"r²SCAN": 1.73, "PBEsol": 1.72, "RPBE": 1.64}}}], "result": {"in the perfect crystal": {"carried_in_r²SCAN_by": "Mg in place of Mo, with one Mo vacancy", "activation_energy_eV": {"r²SCAN": 4.31, "PBEsol": 4.15, "RPBE": 3.86}}, "along [1-10]": {"carried_in_r²SCAN_by": "Mg in place of Mo, with one Mo vacancy", "activation_energy_eV": {"r²SCAN": 2.22, "PBEsol": 2.07, "RPBE": 2.03}}, "along [11-2]": {"carried_in_r²SCAN_by": "Mg in place of Mo, with one Mo vacancy", "activation_energy_eV": {"r²SCAN": 2.22, "PBEsol": 2.07, "RPBE": 2.03}}, "segregation_energy_eV_negative_if_bound": {"r²SCAN": -0.63, "PBEsol": -0.5, "RPBE": -0.56}, "easiest_top_over_the_lowest_state_in_the_perfect_crystal_eV": {"r²SCAN": 1.59, "PBEsol": 1.57, "RPBE": 1.47}, "easiest_direction_less_the_perfect_crystal_eV": {"r²SCAN": -2.1, "PBEsol": -2.08, "RPBE": -1.83}, "agreement": "The methods agree on the sign. In r²SCAN, PBEsol and RPBE the activation energy is lower along the boundary. They span 0.27 eV, or 13% of the largest.", "with_the_segregation_energy_counted": {"about": "That difference plus the segregation energy is the change in the activation energy of the flux of Mg, while it's dilute and in equilibrium with the perfect crystal. A strongly bound one soon fills its sites, and then gains less.", "easiest_direction_less_the_perfect_crystal_eV": {"r²SCAN": -2.73, "PBEsol": -2.58, "RPBE": -2.4}, "agreement": "The methods agree on the sign. In r²SCAN, PBEsol and RPBE that flux has a lower activation energy along the boundary. They span 0.33 eV, or 12% of the largest."}, "log10_rates": {"about": "The common logarithm of (kT/h) exp(−E/kT), per second, with that activation energy as E. The prefactor is assumed, and entropies and correlation are left out, so it may be off by a few powers of ten.", "at_100_C": {"easiest direction": {"r²SCAN": -17.1, "PBEsol": -15.1, "RPBE": -14.5, "spread": 2.6}, "perfect crystal": {"r²SCAN": -45.3, "PBEsol": -43.2, "RPBE": -39.2, "spread": 6.1}}, "at_400_C": {"easiest direction": {"r²SCAN": -3.5, "PBEsol": -2.4, "RPBE": -2.1, "spread": 1.4}, "perfect crystal": {"r²SCAN": -19.1, "PBEsol": -17.9, "RPBE": -15.8, "spread": 3.3}}}}, "structures": {"of": "Mg in place of Mo, with one Mo vacancy, at the boundary, relaxed in r²SCAN", "cell_A": [[8.9117, 0.0, 0.0], [4.4559, 7.7178, 0.0], [0.0, 0.0, 27.8113]], "boundary_at_z_A": 13.91, "symbols": "Mo Mo Mo Mo Mo Mo Mo Mo Mo Mo Mo Mo Mo Mo Mo Mo Mo Mo Mo Mo Mo Mo Mo Mo Mo Mo Mo Mo Mo Mo Mo Mo Mo Mo Mo Mo Mo Mo Mo Mo Mo Mo Mo Mo Mo Mo Mo Mo Mo Mo Mo Mo Mo Mo Mo Mo Mo Mo Mo Mo Mo Mo Mo Mo Mo Mo Mo Mo Mo Mo Mo Mo Mo Mo Mo Mo Mo Mo Mo Mo Mo Mo Mo Mo Mo Mo Mo Mo Mo Mo Mo Mo Mo Mo Mo Mo Mo Mo Mo Mo Mo Mo Mo Mo Mo Mo Mo Mo Mo Mo Mo Mo Mo Mo Mo Mo Mo Mo Mg", "lowest_form_A": [[3.34, 1.93, 0.01], [1.06, 0.78, 1.22], [5.52, 3.34, 1.92], [5.62, 3.09, 25.91], [1.17, 0.51, 26.6], [5.57, 5.79, 0.01], [3.29, 4.64, 1.22], [7.74, 7.2, 1.92], [7.85, 6.95, 25.91], [3.4, 4.37, 26.6], [7.8, 1.93, 0.01], [5.51, 0.78, 1.22], [9.97, 3.34, 1.92], [10.08, 3.09, 25.91], [5.63, 0.51, 26.6], [10.03, 5.79, 0.01], [7.74, 4.64, 1.22], [12.2, 7.2, 1.92], [12.31, 6.95, 25.91], [7.85, 4.37, 26.6], [3.29, 2.06, 2.87], [1.06, 0.76, 3.8], [5.52, 3.34, 4.7], [3.29, 2.05, 5.61], [1.07, 0.76, 6.54], [5.52, 3.33, 7.45], [3.29, 2.04, 8.37], [1.06, 0.74, 9.27], [5.53, 3.31, 10.16], [3.29, 2.02, 11.07], [1.05, 0.72, 12.09], [5.56, 3.36, 12.73], [5.63, 3.12, 15.15], [1.05, 0.48, 15.65], [3.39, 1.84, 16.77], [5.62, 3.12, 17.66], [1.16, 0.53, 18.55], [3.39, 1.82, 19.44], [5.62, 3.11, 20.38], [1.17, 0.53, 21.28], [3.4, 1.81, 22.21], [5.62, 3.09, 23.11], [1.17, 0.52, 24.02], [3.4, 1.8, 24.95], [5.51, 5.92, 2.87], [3.29, 4.62, 3.8], [7.74, 7.2, 4.7], [5.51, 5.91, 5.61], [3.29, 4.61, 6.54], [7.75, 7.18, 7.44], [5.51, 5.9, 8.37], [3.29, 4.61, 9.27], [7.75, 7.17, 10.16], [5.47, 5.91, 11.12], [3.3, 4.61, 12.07], [7.74, 7.09, 12.71], [5.56, 5.8, 13.91], [7.85, 6.99, 15.14], [3.39, 4.55, 15.64], [5.56, 5.72, 16.7], [7.84, 6.98, 17.65], [3.39, 4.41, 18.55], [5.62, 5.68, 19.45], [7.85, 6.96, 20.38], [3.39, 4.38, 21.28], [5.62, 5.67, 22.21], [7.85, 6.95, 23.11], [3.39, 4.38, 24.02], [5.63, 5.66, 24.95], [7.74, 2.06, 2.87], [5.52, 0.76, 3.8], [9.97, 3.34, 4.7], [7.74, 2.04, 5.61], [5.51, 0.76, 6.54], [9.97, 3.33, 7.44], [7.75, 2.02, 8.37], [5.53, 0.74, 9.28], [9.97, 3.31, 10.16], [7.75, 1.96, 11.14], [5.55, 0.72, 12.1], [9.94, 3.34, 12.74], [7.79, 1.97, 13.9], [10.04, 3.14, 15.17], [5.73, 0.48, 15.67], [7.84, 1.77, 16.71], [10.07, 3.12, 17.65], [5.63, 0.53, 18.55], [7.85, 1.82, 19.45], [10.07, 3.11, 20.38], [5.62, 0.53, 21.28], [7.85, 1.8, 22.21], [10.08, 3.09, 23.11], [5.62, 0.52, 24.02], [7.85, 1.8, 24.95], [9.97, 5.92, 2.87], [7.75, 4.62, 3.81], [12.2, 7.2, 4.71], [9.98, 5.91, 5.61], [7.75, 4.62, 6.53], [12.2, 7.18, 7.45], [9.99, 5.9, 8.37], [7.75, 4.6, 9.28], [12.21, 7.17, 10.26], [10.03, 5.92, 11.13], [7.76, 4.58, 11.95], [12.23, 7.13, 13.22], [10.01, 5.79, 13.9], [7.84, 4.42, 15.79], [10.13, 5.72, 16.71], [12.3, 6.98, 17.62], [7.85, 4.4, 18.53], [10.08, 5.68, 19.45], [12.3, 6.96, 20.36], [7.85, 4.39, 21.28], [10.08, 5.67, 22.21], [12.31, 6.95, 23.11], [7.85, 4.38, 24.02], [10.08, 5.66, 24.95], [3.34, 1.93, 13.91]], "top_of_the_easiest_route_A": [[3.34, 1.93, 0.01], [1.06, 0.78, 1.22], [5.52, 3.34, 1.92], [5.62, 3.09, 25.91], [1.17, 0.51, 26.6], [5.57, 5.79, 0.01], [3.29, 4.64, 1.22], [7.74, 7.2, 1.92], [7.85, 6.95, 25.91], [3.4, 4.37, 26.6], [7.8, 1.93, 0.01], [5.51, 0.78, 1.22], [9.97, 3.34, 1.92], [10.08, 3.09, 25.91], [5.63, 0.51, 26.6], [10.03, 5.79, 0.01], [7.74, 4.64, 1.22], [12.2, 7.2, 1.92], [12.31, 6.95, 25.91], [7.85, 4.37, 26.6], [3.28, 2.07, 2.87], [1.06, 0.77, 3.8], [5.52, 3.35, 4.71], [3.29, 2.05, 5.62], [1.06, 0.76, 6.57], [5.52, 3.34, 7.44], [3.28, 2.06, 8.38], [1.06, 0.74, 9.44], [5.51, 3.35, 10.11], [3.4, 2.06, 11.07], [5.57, 3.23, 12.59], [3.5, 1.96, 14.0], [5.61, 3.12, 15.03], [1.17, 0.53, 15.62], [3.37, 1.8, 16.7], [5.62, 3.09, 17.65], [1.16, 0.52, 18.52], [3.4, 1.8, 19.44], [5.62, 3.09, 20.36], [1.17, 0.52, 21.28], [3.4, 1.8, 22.2], [5.62, 3.08, 23.12], [1.17, 0.52, 24.02], [3.4, 1.79, 24.95], [5.51, 5.92, 2.88], [3.29, 4.63, 3.8], [7.74, 7.21, 4.71], [5.52, 5.92, 5.63], [3.29, 4.63, 6.54], [7.74, 7.21, 7.47], [5.51, 5.94, 8.39], [3.29, 4.62, 9.27], [7.83, 7.16, 10.13], [5.5, 5.8, 11.13], [3.24, 4.66, 12.26], [5.58, 5.68, 14.0], [7.91, 6.89, 14.92], [3.39, 4.39, 15.8], [5.61, 5.69, 16.7], [7.84, 6.96, 17.6], [3.39, 4.38, 18.54], [5.63, 5.67, 19.44], [7.85, 6.95, 20.36], [3.39, 4.38, 21.28], [5.62, 5.66, 22.2], [7.85, 6.94, 23.11], [3.4, 4.38, 24.02], [5.63, 5.65, 24.95], [7.74, 2.06, 2.87], [5.52, 0.77, 3.8], [9.97, 3.34, 4.71], [7.75, 2.06, 5.62], [5.52, 0.77, 6.55], [9.97, 3.32, 7.46], [7.75, 2.05, 8.37], [5.53, 0.75, 9.3], [9.98, 3.37, 10.12], [7.67, 2.06, 11.07], [5.56, 0.43, 12.84], [10.04, 2.68, 12.51], [7.72, 1.93, 13.94], [10.09, 3.17, 14.95], [5.63, 0.51, 15.78], [7.86, 1.79, 16.7], [10.08, 3.08, 17.62], [5.62, 0.52, 18.54], [7.85, 1.8, 19.44], [10.08, 3.09, 20.36], [5.62, 0.52, 21.28], [7.85, 1.8, 22.2], [10.08, 3.08, 23.12], [5.62, 0.52, 24.02], [7.85, 1.79, 24.95], [9.97, 5.92, 2.87], [7.75, 4.63, 3.8], [12.2, 7.21, 4.71], [9.97, 5.92, 5.63], [7.74, 4.64, 6.54], [12.2, 7.2, 7.46], [9.98, 5.91, 8.37], [7.75, 4.63, 9.27], [12.14, 7.17, 10.18], [9.97, 5.81, 11.19], [7.78, 4.68, 12.22], [13.08, 7.74, 12.54], [10.03, 5.68, 13.88], [12.25, 6.91, 14.87], [7.86, 4.38, 15.8], [10.08, 5.67, 16.71], [12.32, 6.96, 17.6], [7.85, 4.38, 18.53], [10.08, 5.67, 19.43], [12.31, 6.95, 20.36], [7.86, 4.37, 21.28], [10.08, 5.66, 22.2], [12.31, 6.94, 23.12], [7.85, 4.38, 24.02], [10.08, 5.65, 24.95], [2.47, -0.05, 12.58]]}, "run_times": ["search for forms and paths on the learned potential PET-MAD, 36 runs (119 to 129 atoms): 2 to 3,639 s each on 8 vCPUs (AMD EPYC, AMD EPYC 9755, Intel Xeon).", "search for forms and paths on the learned potential PET-MAD, 5 runs (119 to 121 atoms): 32 to 3,783 s each on 16 vCPUs (AMD EPYC, AMD EPYC 9755, Intel Xeon Platinum 8259CL).", "force constants on the learned potential PET-MAD, from which DFT's optimiser starts, 29 runs (119 to 121 atoms): 25 to 209 s each on 8 vCPUs (AMD EPYC, AMD EPYC 9755, Intel Xeon).", "r²SCAN relaxations of forms, paths and saddles in the DFT code, 36 runs (119 to 121 atoms): 11 to 173 s each on one H100.", "r²SCAN single point, with a search for lower electronic states, in the DFT code, 22 runs (119 to 128 atoms): 32 to 50 s each on one H100.", "PBEsol stresses of the perfect crystal, for its lattice, in the DFT code (1 atoms): 5 s on 16 vCPUs (AMD EPYC).", "PBEsol single point, with a search for lower electronic states, in the DFT code, 13 runs (119 to 128 atoms): 20 to 33 s each on one H100.", "RPBE stresses of the perfect crystal, for its lattice, in the DFT code (1 atoms): 4 s on 16 vCPUs (AMD EPYC).", "RPBE single point, with a search for lower electronic states, in the DFT code, 13 runs (119 to 128 atoms): 19 to 29 s each on one H100.", "r²SCAN single point, with a search for lower electronic states, in the DFT code, 2 runs (120 to 128 atoms): 265 to 537 s each on 16 vCPUs (AMD EPYC).", "PBEsol single point, with a search for lower electronic states, in the DFT code, 2 runs (120 to 128 atoms): 143 to 201 s each on 16 vCPUs (AMD EPYC).", "RPBE single point, with a search for lower electronic states, in the DFT code, 2 runs (120 to 128 atoms): 108 to 193 s each on 16 vCPUs (AMD EPYC).", "r²SCAN relaxations of forms, paths and saddles in the DFT code, 5 runs (127 to 128 atoms): 361 to 1,379 s each on 8 vCPUs (AMD EPYC 9755)."]}